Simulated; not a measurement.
{"material": "P-3m1 TiS₂(0001) on P-6m2 InSe(0001)", "family": "junctions of semiconductors and insulators", "design": {"substrate": "InSe P-6m2", "film": "TiS2", "fit": 1}, "method": "One abrupt interface between two stoichiometric slabs in vacuum, at 0 K, with the film strained to the substrate. Indices are on the axes of each space group's standard setting. Each crystal was relaxed beforehand in r²SCAN+rVV10 in VASP. The learned potential PET-MAD ranked its faces and endings, and with D3 chose the arrangement, and but for magnetic metals and some other magnets set the film's thinning and inner displacements and each slab's far face, which DFT holds as they are. r²SCAN+rVV10 in our DFT code (PAW, 480 eV, dipole correction) relaxed up to 6 Å on each side of the interface, and the same atoms of each slab alone, for up to three pairs of endings. The values are those of the pair with the highest work of separation less the cost of its two cuts, which is the potential's less what the bare slabs gain in DFT. Band edges are those of the unstrained bulk crystals in HSE06, plus any spin–orbit shift from r²SCAN in VASP, lined up by the atoms' potentials in each slab's middle, and followed to the interface along any field there.", "check_against_measurements": {"summary": "The valence offsets were compared with published measurements on 103 pairs, whatever face was measured, and the conduction offsets on 40, many of them derived from measured gaps. They were 0.91 and 0.93 eV off (root mean square). Half of the valence offsets were within 0.38 eV, but 19 missed by over 1 eV, and the worst by 3.9 eV. Sorted afterwards, those with a face that is said to be made neutral by a partly filled plane, or with a warning of a field, did no better than predicting no change, and those with a gap of over 6 eV were about 1.2 eV off. The work and the dipole are unchecked. About a fifth of the library was added after this comparison: most of its magnets, ordered alloys and semimetals, every crystal of over 24 atoms, and those with Pr, Nd or a noble gas.", "properties": {"valence offset": {"bar": "missed, with a mean error in a change of 0.92 eV, against a bar of 0.35 and 1.76 for predicting no change", "least_change_taken_as_resolved": "0.95 eV"}, "conduction offset": {"bar": "missed, with a mean error in a change of 0.70 eV, against a bar of 0.35 and 1.42 for predicting no change", "least_change_taken_as_resolved": "0.95 eV"}}}, "warnings": ["Nothing tests how far the two crystals would react in time, or whether this interface could be grown. Other faces, endings or oxygen contents can give very different values."], "caution": "Some of these results are doubtful; see the notes after them.", "substrate": {"formula": "InSe", "space_group": "P-6m2", "lattice_lengths_A": [4.026, 4.026, 16.891], "face": "(0001)", "cells_in_the_ending": 1, "outer_planes_before_relaxing": "Se, In at 1.3 Å", "on_the_relaxed_bare_face": "each element's outermost atom lies at a depth of 0.0 Å for Se and 1.3 Å for In", "hse06_gap_eV": 1.1, "r2scan_rvv10_gap_without_spin_orbit_coupling_eV": 0.79, "spin_orbit_coupling_included": true, "bare_ionisation_energy_eV": 5.66, "bare_electron_affinity_eV": 4.56}, "film": {"formula": "TiS2", "space_group": "P-3m1", "lattice_lengths_A": [3.412, 3.412, 5.724], "face": "(0001)", "cells_in_the_ending": 1, "outer_planes_before_relaxing": "S, Ti at 1.4 Å, S at 2.8 Å", "on_the_relaxed_bare_face": "each element's outermost atom lies at a depth of 0.0 Å for S and 1.4 Å for Ti", "note": "The lattice lengths are the unstrained crystal's, and the bare levels the strained film's.", "hse06_gap_eV": 0.61, "r2scan_rvv10_gap_without_spin_orbit_coupling_eV": 0.12, "spin_orbit_coupling_included": false, "bare_ionisation_energy_eV": 6.37, "bare_electron_affinity_eV": 5.75}, "fit": "4 cells of TiS₂(0001) on 3 of InSe(0001), with [2-1-10] along [1-100], in 42.1 Å² and 96 atoms; the film is strained by +2.2% and +2.2% in the plane and −1.5% along its normal", "values": {"valence_offset_eV": -0.27, "conduction_offset_eV": -0.76, "work_of_separation_J_per_m2": 0.24, "shortest_distance_across_A": 3.45, "interface_dipole_eV": 0.43, "alignment": "staggered (type II), with the lower conduction edge in TiS₂ and the higher valence edge in InSe"}, "standard_errors": {"valence_offset_eV": 0.2, "conduction_offset_eV": 0.2, "interface_dipole_eV": 0.2}, "definitions": {"valence_offset_eV": "The film's valence edge less the substrate's.", "conduction_offset_eV": "The film's conduction edge less the substrate's.", "work_of_separation_J_per_m2": "The energy to part the interface into two relaxed slabs, with the film still strained.", "shortest_distance_across_A": "The shortest distance between an atom of the substrate and one of the film.", "interface_dipole_eV": "How far joining raises the film's levels against the substrate's, from where a common vacuum level puts them.", "standard_errors": "Rough allowances for tied endings, a field in a slab, charge in r²SCAN's bands or a semimetal's gap on the k-mesh. They aren't statistical, and leave out the method's own error."}, "search": ["the learned potential PET-MAD, with D3's dispersion, relaxed 32 placings, and has a work of separation of 0.32 J/m² for this one", "InSe ends, before relaxing and in one cell of its face, in Se, In at 1.3 Å", "TiS₂ ends, before relaxing and in one cell of its face, in S, Ti at 1.4 Å, S at 2.8 Å"], "other_endings": [], "bonding": "shortest distance across 3.45 Å (S–Se, the film's atom first); contacts within 1.17 times their covalent radii and 0.7 Å of both atoms' shortest: none", "structure": {"cell_A": [[0.0, 6.973, 0.0], [-6.039, -3.487, 0.0], [0.0, 0.0, 67.2]], "symbols": "Se In In Se Se In In Se Se In In Se Se In In Se Se In In Se Se In In Se Se In In Se Se In In Se Se In In Se Se In In Se Se In In Se Se In In Se S Ti S S Ti S S Ti S S Ti S S Ti S S Ti S S Ti S S Ti S S Ti S S Ti S S Ti S S Ti S S Ti S S Ti S S Ti S S Ti S", "substrate_atoms": 48, "positions_from_the_learned_potential_A": [[-4.02, 0.01, 6.84], [-4.02, 2.33, 8.11], [-4.03, 2.32, 10.9], [-4.03, -0.0, 12.17], [-2.01, 1.16, 15.29], [-4.03, -0.0, 16.56], [-4.03, -0.0, 19.35], [-2.01, 1.16, 20.61], [-4.03, -0.0, 23.74], [-4.03, 2.32, 25.0], [-4.03, 2.32, 27.79], [-4.03, -0.0, 29.06], [-2.01, 1.16, 32.18], [-4.03, -0.0, 33.46], [-4.03, -0.01, 36.26], [-2.02, 1.17, 37.5], [-6.03, -3.48, 6.84], [-6.03, -1.16, 8.11], [0.0, 2.32, 10.9], [0.0, 0.0, 12.17], [-4.03, -2.32, 15.29], [0.0, 0.0, 16.56], [0.0, 0.0, 19.35], [-4.03, -2.32, 20.61], [0.0, 0.0, 23.74], [0.0, 2.32, 25.0], [0.0, 2.32, 27.79], [0.0, 0.0, 29.06], [-4.03, -2.32, 32.18], [-6.04, -3.49, 33.46], [-0.0, 6.97, 36.26], [-4.02, 4.63, 37.5], [-2.01, 3.49, 6.84], [-2.01, -1.16, 8.11], [-2.01, 5.81, 10.9], [-2.01, 3.49, 12.17], [0.0, 4.65, 15.29], [-2.01, 3.49, 16.56], [-2.01, 3.49, 19.35], [0.0, 4.65, 20.61], [-2.01, 3.49, 23.74], [-2.01, 5.81, 25.0], [-2.01, 5.81, 27.79], [-2.01, 3.49, 29.06], [0.0, 4.65, 32.18], [-2.01, 3.49, 33.44], [-2.02, 3.48, 36.22], [-0.02, 4.63, 37.49], [-1.01, 5.19, 60.36], [-3.03, 5.19, 58.99], [-2.02, -0.03, 57.61], [-1.01, 5.19, 54.72], [-3.02, 5.19, 53.35], [-2.02, -0.04, 51.97], [-1.01, 5.19, 49.08], [-3.02, 5.19, 47.71], [-2.02, -0.04, 46.33], [-1.02, 5.19, 43.45], [-3.01, 5.15, 42.09], [-2.03, -0.05, 40.7], [-1.01, 1.71, 60.36], [-3.03, 1.7, 58.99], [-2.02, 3.45, 57.61], [-1.01, 1.7, 54.72], [-3.02, 1.7, 53.35], [-2.02, 3.44, 51.97], [-1.01, 1.7, 49.08], [-3.02, 1.7, 47.71], [-2.02, 3.44, 46.33], [-1.02, 1.7, 43.45], [-3.0, 1.67, 42.07], [-2.03, 3.45, 40.67], [-4.03, 3.45, 60.36], [-0.01, 6.93, 58.99], [-5.04, -1.78, 57.61], [-4.03, 3.44, 54.72], [-0.01, 6.93, 53.35], [-5.04, -1.79, 51.97], [-4.03, 3.44, 49.08], [-0.01, 6.93, 47.71], [-5.04, -1.79, 46.33], [-4.04, 3.45, 43.45], [-0.0, 6.94, 42.07], [-5.06, -1.78, 40.7], [-4.03, -0.04, 60.36], [-0.01, 3.44, 58.99], [-5.04, 1.71, 57.61], [-4.03, -0.04, 54.72], [-0.01, 3.44, 53.35], [-5.04, 1.7, 51.97], [-4.03, -0.04, 49.08], [-0.01, 3.44, 47.71], [-5.04, 1.7, 46.33], [-4.04, -0.04, 43.44], [-6.03, -0.03, 42.06], [-5.04, 1.71, 40.7]], "relaxed_positions_A": [[-4.02, 0.01, 6.84], [-4.02, 2.33, 8.11], [-4.03, 2.32, 10.9], [-4.03, 0.0, 12.17], [-2.01, 1.16, 15.29], [-4.03, 0.0, 16.56], [-4.03, 0.0, 19.35], [-2.01, 1.16, 20.61], [-4.03, 0.0, 23.74], [-4.03, 2.32, 25.0], [-4.03, 2.32, 27.79], [-4.03, 0.0, 29.06], [-2.01, 1.16, 32.18], [-4.03, -0.0, 33.45], [-4.03, -0.0, 36.24], [-2.01, 1.18, 37.48], [-6.03, -3.48, 6.84], [-6.03, -1.16, 8.11], [0.0, 2.32, 10.9], [0.0, 0.0, 12.17], [-4.03, -2.32, 15.29], [0.0, 0.0, 16.56], [0.0, 0.0, 19.35], [-4.03, -2.32, 20.61], [0.0, 0.0, 23.74], [0.0, 2.32, 25.0], [0.0, 2.32, 27.79], [0.0, 0.0, 29.06], [-4.03, -2.32, 32.18], [-6.04, -3.49, 33.45], [-0.0, 6.97, 36.23], [-4.02, 4.64, 37.48], [-2.01, 3.49, 6.84], [-2.01, -1.16, 8.11], [-2.01, 5.81, 10.9], [-2.01, 3.49, 12.17], [0.0, 4.65, 15.29], [-2.01, 3.49, 16.56], [-2.01, 3.49, 19.35], [0.0, 4.65, 20.61], [-2.01, 3.49, 23.74], [-2.01, 5.81, 25.0], [-2.01, 5.81, 27.79], [-2.01, 3.49, 29.06], [0.0, 4.65, 32.18], [-2.01, 3.49, 33.43], [-2.02, 3.48, 36.2], [-0.02, 4.64, 37.48], [-1.02, 5.19, 60.41], [-3.03, 5.19, 59.04], [-2.02, -0.03, 57.66], [-1.02, 5.19, 54.77], [-3.03, 5.19, 53.4], [-2.02, -0.04, 52.02], [-1.02, 5.19, 49.13], [-3.03, 5.19, 47.76], [-2.02, -0.04, 46.38], [-1.01, 5.18, 43.47], [-3.02, 5.17, 42.11], [-2.02, -0.05, 40.72], [-1.02, 1.71, 60.41], [-3.03, 1.7, 59.04], [-2.02, 3.45, 57.66], [-1.02, 1.7, 54.77], [-3.03, 1.7, 53.4], [-2.02, 3.44, 52.02], [-1.02, 1.7, 49.13], [-3.03, 1.7, 47.76], [-2.02, 3.44, 46.38], [-1.01, 1.7, 43.47], [-3.03, 1.69, 42.1], [-2.02, 3.44, 40.71], [-4.04, 3.45, 60.41], [-0.01, 6.93, 59.04], [-5.04, -1.78, 57.66], [-4.04, 3.44, 54.77], [-0.01, 6.93, 53.4], [-5.04, -1.79, 52.02], [-4.04, 3.44, 49.13], [-0.01, 6.93, 47.76], [-5.04, -1.79, 46.38], [-4.03, 3.44, 43.47], [-0.02, 6.95, 42.08], [-5.05, -1.79, 40.73], [-4.04, -0.04, 60.41], [-0.01, 3.44, 59.04], [-5.04, 1.71, 57.66], [-4.04, -0.04, 54.77], [-0.01, 3.44, 53.4], [-5.04, 1.7, 52.02], [-4.04, -0.04, 49.13], [-0.01, 3.44, 47.76], [-5.04, 1.7, 46.38], [-4.03, -0.04, 43.47], [-6.05, -0.03, 42.1], [-5.03, 1.7, 40.73]], "largest_force_eV_per_A": 0.027}, "notes_on_the_results": {"warnings": ["In r²SCAN's narrower gaps the two crystals' bands overlap, so charge that passes between them may make the offsets too small."]}, "run_times": ["structure search with the learned potential PET-MAD and D3 (96 atoms): 164 s on 16 vCPUs (AMD EPYC).", "r²SCAN+rVV10 potentials and edges of a bulk crystal in our DFT code, 2 runs (3 to 8 atoms): 7 to 9 s each on 16 vCPUs (AMD EPYC, Intel Xeon).", "HSE06 band edges of a bulk crystal in our DFT code, 2 runs (3 to 8 atoms): 10 to 12 s each on 16 vCPUs (AMD EPYC, Intel Xeon).", "r²SCAN+rVV10 relaxation of a slab in our DFT code, 3 runs (48 to 96 atoms): 44 to 383 s each on 16 vCPUs (AMD EPYC).", "r²SCAN+rVV10 single point of a slab in our DFT code, 3 runs (48 to 96 atoms): 24 to 179 s each on 16 vCPUs (AMD EPYC)."]}